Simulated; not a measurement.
{"property": "nucleation of a metal on a surface: a small cluster, flat against heaped", "metal": "Cu", "atoms": 5, "substrate": "TiN(111), with a full layer of F in the places of the next N", "series": ["Cu clusters on TiN(111), with a full layer of F in the places of the next N, by the number of atoms", "Clusters of 5 atoms on TiN(111), with a full layer of F in the places of the next N, by the metal", "Clusters of 5 Cu atoms, by the substrate"], "slab": "The slab was cut from the bulk crystal, with 7 atomic layers, of which 4 are Ti. The lowest 3 are held at the bulk's places. A held layer of O covers its back. Its cell has 108 atoms. The full, ordered layer is an idealised ending.", "method": "Plane-wave PAW DFT, with a dipole correction, a 3×3 k-mesh and 0.15 eV of Gaussian smearing, from which the energies are extrapolated to none. r²SCAN+rVV10 (cutoff 570 eV) chose the structures. RPBE (510 eV) and PBEsol (510 eV) relaxed those again wherever they give a value, with no wider search. All are on r²SCAN+rVV10's lattice. In the DFT code each final energy had a search for lower electronic states with collinear spins, which doesn't try every magnetic order. There is no spin–orbit, zero-point or thermal term, and no vibrations were calculated. The free atom is in each method's lowest state, which needn't be the real atom's.", "search": "The learned potentials PET-MAD-S v1.6.0 and PET-OMat-S v1.0.0 (with D3) and a third one relaxed 486 random, grown and altered starts, and any that split or came within 4.3 Å of its periodic image was dropped. r²SCAN+rVV10 at 450 eV on a 2×2 k-mesh shifted off Γ began to relax 16 of their low structures, and went on with 8, of which 4 had the full settings. A potential also chose some of the relaxations' steps, but every structure here ends on DFT's own forces (at most 0.06 eV/Å, or 0.08 in the other relaxed methods).", "definitions": "A cluster is heaped if an atom sits on top of others, or stands over 1.2 Å above one and clearly further from the slab, so an upright one counts. Any other is called flat, and can be tilted, puckered or even three-dimensional. Either may be a saddle. One under which a bond of the slab has parted counts apart, as reacted. Reactions, alloying and defects weren't searched for. But for their difference, the energies are of the lower of flat and heaped, and a positive binding is a gain.", "known_errors": "This method missed our own marks against measurements. In r²SCAN+rVV10, dimers' binding on metals had a median error of 47% (0.09 eV; always guessing the measured median gives 34%), too strong in 6 of 14, with the right sign in 10 of 11 changes over 0.1 eV. Lone atoms' binding, nearly all on metals, had a median error of 26% (0.53 eV; always guessing the measured median gives 15%), too strong in 21 of 26, with the right sign in 48 of 62 changes over 0.1 eV. Whether the flat cluster of six is the lower gave the observed wetting in 50 of 59 pairs, and wrongly said 'wets' in 9 and 'does not wet' in 0, while guessing that metals alone are wetted gets 50. No nitride, silica or passivated face was among these. A search of twice the effort from another seed, on 25 random pairs of this sort, ended over 0.1 eV lower for 8 of 129 structures and as much higher for 1 (by at most 1.2 eV, or 11% of that one's binding against free atoms). It found 6 forms that the first hadn't, and missed 3. With a denser mesh (and a metal one layer thicker) or a wider sheet, the binding per atom of 12 clusters of four against free atoms moved by at most 0.09 eV (2%). Heaped less flat moved by at most 0.11 eV (10% of its mean size), but for one case whose new search missed the lowest heap, by 2.0 eV.", "doubts": ["Some of these results are doubtful; see the notes after them."], "note": "Its flat form's atoms differ in height by 1.0 Å, so that form isn't a level layer.", "energies_eV": {"heaped less flat, for the whole cluster (positive if flat is lower)": {"r²SCAN+rVV10": -0.23, "RPBE": 0.29}, "binding per atom, against lone adatoms": {"r²SCAN+rVV10": 1.84, "RPBE": 1.52, "PBEsol": 1.85}, "binding of the last atom, against a lone adatom": {"r²SCAN+rVV10": 2.5, "RPBE": 1.96, "PBEsol": 2.43}, "energy per atom over the bulk metal": {"r²SCAN+rVV10": 2.08, "RPBE": 1.51, "PBEsol": 2.07}, "binding per atom, against free atoms": {"r²SCAN+rVV10": 2.05, "RPBE": 1.53, "PBEsol": 2.01}, "binding against two clusters, of 3 and 2 atoms": {"r²SCAN+rVV10": 2.43, "RPBE": 1.94, "PBEsol": 2.44}}, "agreement_on_the_sign": {"heaped less flat, for the whole cluster (positive if flat is lower)": "the methods disagree", "binding per atom, against lone adatoms": "all 3 methods agree"}, "changes_of_form": ["In PBEsol the flat cluster became heaped."], "structures_in_r²SCAN+rVV10": {"surface_cell_ang": [[10.35, 0.0], [-5.17, 8.96]], "flat": {"shape": "three-dimensional", "raised_atoms": 0, "distances_between_neighbours_ang": [2.3, 2.3, 2.31, 2.31, 2.32, 2.33, 2.38], "each_atom's_nearest_in_the_slab_ang": ["F 3.15", "F 2.19", "F 2.16", "F 2.83", "F 3.03"], "heights_over_the_clean_slab's_highest_atom_but_H_ang": [3.08, 2.13, 2.1, 2.78, 2.93], "largest_move_of_a_slab_atom_but_H_ang": 0.13, "bader_charge_e": 0.42, "atoms'_Hirshfeld_moments_muB": [-0.1, -0.1, -0.1, -0.2, -0.1], "moment_of_the_cell_muB": -0.7, "work_function_eV": 4.22, "binding_within_the_cluster_lifted_off_and_frozen_eV": 9.17, "binding_of_that_frozen_cluster_to_the_slab_eV": 0.87, "distance_to_its_periodic_image_ang": 6.4, "atoms_from_its_middle_ang": ["Cu -0.75 0.08 0.47", "Cu 0.97 -1.15 -0.47", "Cu -0.60 2.17 -0.51", "Cu 1.32 1.11 0.18", "Cu -0.92 -2.20 0.33"], "nearest_slab_atoms_ang": ["F -0.90 2.99 -2.49", "F 1.75 -1.51 -2.48", "F 1.77 1.46 -2.59", "F -0.87 -3.03 -2.59", "F -0.86 -0.03 -2.67"]}, "heaped": {"shape": "three-dimensional", "raised_atoms": 1, "distances_between_neighbours_ang": [2.3, 2.3, 2.32, 2.37, 2.37, 2.37, 2.39, 2.43, 2.43], "each_atom's_nearest_in_the_slab_ang": ["F 2.25", "F 2.06", "F 4.26", "F 2.06", "F 3.45"], "heights_over_the_clean_slab's_highest_atom_but_H_ang": [2.29, 2.13, 4.02, 2.13, 3.28], "largest_move_of_a_slab_atom_but_H_ang": 0.14, "bader_charge_e": 0.58, "atoms'_Hirshfeld_moments_muB": [0.0, -0.1, -0.1, -0.1, 0.0], "moment_of_the_cell_muB": -0.4, "work_function_eV": 3.62, "binding_within_the_cluster_lifted_off_and_frozen_eV": 9.18, "binding_of_that_frozen_cluster_to_the_slab_eV": 1.08, "distance_to_its_periodic_image_ang": 6.6, "atoms_from_its_middle_ang": ["Cu 0.96 1.67 -0.48", "Cu -1.12 0.42 -0.64", "Cu 0.19 0.32 1.25", "Cu 0.93 -0.76 -0.64", "Cu -0.95 -1.65 0.51"], "nearest_slab_atoms_ang": ["F 1.23 -1.01 -2.66", "F -1.49 0.57 -2.66", "F 1.20 2.09 -2.67"]}}, "lone_adatom": {"binding_against_the_free_atom_eV": {"r²SCAN+rVV10": 0.21, "RPBE": 0.01, "PBEsol": 0.16}, "in_r²SCAN+rVV10": {"each_atom's_nearest_in_the_slab_ang": ["F 2.33"], "heights_over_the_clean_slab's_highest_atom_but_H_ang": [2.16], "largest_move_of_a_slab_atom_but_H_ang": 0.04, "bader_charge_e": 0.1, "atoms'_Hirshfeld_moments_muB": [0.8], "moment_of_the_cell_muB": 1.0, "work_function_eV": 4.58}, "note": "It was searched both with and without a starting spin. PBEsol took the other search's structure, which is lower there."}, "free_atom's_unpaired_electrons": {"r²SCAN+rVV10": 1.0, "RPBE": 1.0, "PBEsol": 1.0}, "bulk_metal_cohesive_energy_eV": {"r²SCAN+rVV10": 4.14, "RPBE": 3.04, "PBEsol": 4.08}, "clean_slab_in_r²SCAN+rVV10": {"work_function_eV": 4.28}, "other_runs": "Those of the lone adatom, the clean slab and the other references are in this pair's record of two atoms, and each smaller cluster's in its own.", "notes_on_the_results": {"doubts": ["The lone adatom is only metastable. A separate search found one that stretches or opens a bond of the surface, and is more strongly bound by 0.30 eV in r²SCAN+rVV10 (58% of its binding).", "The program questioned the state or energy of the flat cluster in RPBE (unconfirmed_state)."]}, "run_times": ["relaxations with a learned potential, and not DFT, 5 runs (113 atoms): 1 to 24 s each on one shared H100.", "search for a cluster's structures on the learned potential PET-MAD-S v1.6.0 (113 atoms): 551 s on 8 vCPUs (AMD EPYC).", "search for a cluster's structures on the learned potential PET-OMat-S v1.0.0 (113 atoms): 443 s on 8 vCPUs (AMD EPYC).", "r²SCAN+rVV10 points of a first look at a cluster, in the DFT code, 4 runs (113 atoms): 112 to 201 s each on 8 vCPUs (AMD EPYC, Intel Xeon).", "r²SCAN+rVV10 points of a first look at a cluster (first steps chosen on PET-MAD-S v1.6.0, corrected to them), in the DFT code, 3 runs (113 atoms): 99 to 220 s each on 8 vCPUs (AMD EPYC, Intel Xeon).", "r²SCAN+rVV10 points of a first look at a cluster (first steps chosen on PET-OMat-S v1.0.0, corrected to them), in the DFT code, 9 runs (113 atoms): 84 to 359 s each on 8 vCPUs (AMD EPYC, Intel Xeon).", "r²SCAN+rVV10 points that relax a cluster (first steps chosen on PET-MAD-S v1.6.0, corrected to them), in the DFT code, 2 runs (113 atoms): 251 to 291 s each on 8 vCPUs (AMD EPYC, Intel Xeon).", "r²SCAN+rVV10 points that relax a cluster (first steps chosen on PET-OMat-S v1.0.0, corrected to them), in the DFT code, 4 runs (113 atoms): 116 to 342 s each on 8 vCPUs (AMD EPYC, Intel Xeon).", "r²SCAN+rVV10 points that relax a cluster, in the DFT code, 2 runs (113 atoms): 79 to 247 s each on 8 vCPUs (AMD EPYC, Intel Xeon).", "r²SCAN+rVV10 points that relax a cluster, with the search for lower states (first steps chosen on PET-MAD-S v1.6.0, corrected to them), in the DFT code, 2 runs (113 atoms): 981 to 2,041 s each on 32 vCPUs (AMD EPYC).", "r²SCAN+rVV10 points that relax a cluster, with the search for lower states, in the DFT code, 2 runs (113 atoms): 1,115 to 2,991 s each on 32 vCPUs (AMD EPYC, Intel Xeon).", "RPBE points that relax a cluster, with the search for lower states (first steps chosen on PET-MAD-S v1.6.0, corrected to them), in the DFT code (113 atoms): 1,065 s on 32 vCPUs (AMD EPYC).", "PBEsol points that relax a cluster, with the search for lower states (first steps chosen on PET-MAD-S v1.6.0, corrected to them), in the DFT code (113 atoms): 637 s on 32 vCPUs (AMD EPYC).", "r²SCAN+rVV10 single points of a cluster lifted off its slab, with the search for lower states, in the DFT code, 2 runs (5 atoms): 85 to 89 s each on 8 vCPUs (AMD EPYC).", "RPBE points that relax a cluster, with the search for lower states, in the DFT code (113 atoms): 2,221 s on 32 vCPUs (Intel Xeon).", "PBEsol points that relax a cluster, with the search for lower states, in the DFT code (113 atoms): 640 s on 32 vCPUs (AMD EPYC)."]}